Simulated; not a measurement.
{"material": "Fd-3m Gd₂Sn₂O₇(110) on Fm-3m CaF₂(110)", "family": "junctions of semiconductors and insulators", "design": {"substrate": "CaF2", "film": "Gd2Sn2O7", "fit": 1}, "method": "One abrupt interface between two stoichiometric slabs in vacuum, at 0 K, with the film strained to the substrate. Indices are on the axes of each space group's standard setting. Each crystal was relaxed beforehand in r²SCAN+rVV10 in VASP. The learned potential PET-MAD ranked its faces and endings, and with D3 chose the arrangement, and but for magnetic metals and some other magnets set the film's thinning and inner displacements and each slab's far face, which DFT holds as they are. r²SCAN+rVV10 in our DFT code (PAW, 480 eV, dipole correction) relaxed up to 6 Å on each side of the interface, and the same atoms of each slab alone, for up to three pairs of endings. The values are those of the pair with the highest work of separation less the cost of its two cuts, which is the potential's less what the bare slabs gain in DFT. Band edges are those of the unstrained bulk crystals in HSE06, plus any spin–orbit shift from r²SCAN in VASP, lined up by the atoms' potentials in each slab's middle, and followed to the interface along any field there.", "check_against_measurements": {"summary": "The valence offsets were compared with published measurements on 103 pairs, whatever face was measured, and the conduction offsets on 40, many of them derived from measured gaps. They were 0.91 and 0.93 eV off (root mean square). Half of the valence offsets were within 0.38 eV, but 19 missed by over 1 eV, and the worst by 3.9 eV. Sorted afterwards, those with a face that is said to be made neutral by a partly filled plane, or with a warning of a field, did no better than predicting no change, and those with a gap of over 6 eV were about 1.2 eV off. The work and the dipole are unchecked. About a fifth of the library was added after this comparison: most of its magnets, ordered alloys and semimetals, every crystal of over 24 atoms, and those with Pr, Nd or a noble gas.", "properties": {"valence offset": {"bar": "missed, with a mean error in a change of 0.92 eV, against a bar of 0.35 and 1.76 for predicting no change", "least_change_taken_as_resolved": "0.95 eV"}, "conduction offset": {"bar": "missed, with a mean error in a change of 0.70 eV, against a bar of 0.35 and 1.42 for predicting no change", "least_change_taken_as_resolved": "0.95 eV"}}}, "known_limit": "Where our DFT code holds a lanthanide's 4f shell in the core, it uses pslibrary's PAW files with an added f projector. That projector was set by agreement with VASP, so a repeat in VASP isn't wholly independent. Our DFT code often warns that a k-mesh, which is shifted off Γ, lacks the crystal's symmetry. For 107 bulk crystals with that warning, the HSE06 gaps were within 0.1 eV of VASP's. Its effect on the slabs is untested.", "warnings": ["The 4f electrons of Gd are held in the core, as for a trivalent atom, by pslibrary's PAW files with an added f projector that was set by agreement with VASP.", "Nothing tests how far the two crystals would react in time, or whether this interface could be grown. Other faces, endings or oxygen contents can give very different values."], "caution": "Some of these results are doubtful; see the notes after them.", "substrate": {"formula": "CaF2", "space_group": "Fm-3m", "lattice_lengths_A": [5.427, 5.427, 5.427], "face": "(110)", "cells_in_the_ending": 1, "outer_planes_before_relaxing": "CaF₂, CaF₂ at 1.9 Å", "on_the_relaxed_bare_face": "each element's outermost atom lies at a depth of 0.0 Å for F and 0.2 Å for Ca", "hse06_gap_eV": 9.49, "r2scan_rvv10_gap_without_spin_orbit_coupling_eV": 7.94, "spin_orbit_coupling_included": false, "bare_ionisation_energy_eV": 8.78, "bare_electron_affinity_eV": -0.71}, "film": {"formula": "Gd2Sn2O7", "space_group": "Fd-3m", "lattice_lengths_A": [10.43, 10.43, 10.43], "face": "(110)", "cells_in_the_ending": 1, "outer_planes_before_relaxing": "GdSnO₂, O₂ at 0.6 Å, Gd₂Sn₂O₆ at 2.1 Å (the cut goes through a plane of Gd₂Sn₂O₄, and leaves it partly filled, with GdSnO₂)", "on_the_relaxed_bare_face": "each element's outermost atom lies at a depth of 0.0 Å for O, 0.3 Å for Sn and 0.3 Å for Gd", "note": "The lattice lengths are the unstrained crystal's, and the bare levels the strained film's.", "hse06_gap_eV": 4.56, "r2scan_rvv10_gap_without_spin_orbit_coupling_eV": 3.6, "spin_orbit_coupling_included": true, "bare_ionisation_energy_eV": 7.14, "bare_electron_affinity_eV": 2.59}, "fit": "1 cell of Gd₂Sn₂O₇(110) on 4 of CaF₂(110), with [1-10] along [1-10], in 83.3 Å² and 230 atoms; the film is strained by +4.1% and +4.1% in the plane and −2.6% along its normal", "values": {"valence_offset_eV": 2.32, "conduction_offset_eV": -2.61, "work_of_separation_J_per_m2": 1.13, "shortest_distance_across_A": 2.18, "interface_dipole_eV": 0.68, "alignment": "straddling (type I), with the lower conduction edge in Gd₂Sn₂O₇ and the higher valence edge in Gd₂Sn₂O₇"}, "standard_errors": {}, "definitions": {"valence_offset_eV": "The film's valence edge less the substrate's.", "conduction_offset_eV": "The film's conduction edge less the substrate's.", "work_of_separation_J_per_m2": "The energy to part the interface into two relaxed slabs, with the film still strained.", "shortest_distance_across_A": "The shortest distance between an atom of the substrate and one of the film.", "interface_dipole_eV": "How far joining raises the film's levels against the substrate's, from where a common vacuum level puts them."}, "search": ["the learned potential PET-MAD, with D3's dispersion, relaxed 32 placings, and has a work of separation of 1.18 J/m² for this one", "CaF₂ ends, before relaxing and in one cell of its face, in CaF₂, CaF₂ at 1.9 Å", "Gd₂Sn₂O₇ ends, before relaxing and in one cell of its face, in GdSnO₂, O₂ at 0.6 Å, Gd₂Sn₂O₆ at 2.1 Å (the cut goes through a plane of Gd₂Sn₂O₄, and leaves it partly filled, with GdSnO₂)", "the potential has no spin, and was given Y in place of Gd"], "other_endings": [], "bonding": "shortest distance across 2.18 Å (Sn–F, the film's atom first); contacts within 1.17 times their covalent radii and 0.7 Å of both atoms' shortest: Sn–F 1.2 per nm² at 2.18 Å, Gd–F 2.4 per nm² at 2.31–2.32 Å, O–Ca 4.8 per nm² at 2.35–2.46 Å", "structure": {"cell_A": [[7.675, 0.0, 0.0], [0.0, 10.854, 0.0], [0.0, 0.0, 50.4]], "symbols": "Ca F F Ca F F Ca F F Ca F F Ca F F Ca F F Ca F F Ca F F Ca F F Ca F F Ca F F Ca F F Ca F F Ca F F Ca F F Ca F F Ca F F Ca F F Ca F F Ca F F Ca F F Ca F F Ca F F Ca F F Ca F F Ca F F Ca F F Ca F F Ca F F Ca F F Ca F F Ca F F Ca F F Ca F F Ca F F Ca F F Ca F F Ca F F Ca F F Ca F F O O Gd Sn O O Gd Gd Sn Sn O O O O O O O O O O Gd Gd Sn Sn O O O O Gd Gd Sn Sn O O O O O O O O O O Gd Gd Sn Sn O O O O Gd Gd Sn Sn O O O O O O O O O O Gd Gd Sn Sn O O O O Gd Gd Sn Sn O O O O O O O O O O Gd Gd Sn Sn O O O O Gd Gd Sn Sn O O O O O O O O Gd Sn O O", "substrate_atoms": 120, "positions_from_the_learned_potential_A": [[1.92, 2.71, 6.79], [0.0, 4.0, 6.61], [0.0, 1.43, 6.61], [0.0, 10.85, 8.46], [1.92, 1.35, 8.57], [1.92, 4.08, 8.57], [1.92, 2.71, 10.49], [0.0, 4.07, 10.45], [0.0, 1.35, 10.45], [0.0, 0.0, 12.38], [1.92, 1.36, 12.38], [1.92, 4.07, 12.38], [1.92, 2.71, 14.3], [0.0, 4.07, 14.3], [0.0, 1.36, 14.3], [0.0, 0.0, 16.22], [1.92, 1.36, 16.22], [1.92, 4.07, 16.22], [1.92, 2.71, 18.14], [0.0, 4.07, 18.14], [0.0, 1.36, 18.14], [7.67, 10.81, 20.05], [1.92, 1.34, 20.05], [1.92, 4.1, 20.03], [1.92, 2.74, 21.86], [7.65, 4.07, 21.93], [7.67, 1.36, 21.99], [0.02, 0.04, 23.86], [1.92, 1.57, 23.91], [1.92, 4.01, 23.77], [1.92, 8.14, 6.79], [0.0, 9.43, 6.61], [0.0, 6.85, 6.61], [0.0, 5.43, 8.46], [1.92, 6.78, 8.57], [1.92, 9.5, 8.57], [1.92, 8.14, 10.49], [0.0, 9.5, 10.45], [0.0, 6.78, 10.45], [0.0, 5.43, 12.38], [1.92, 6.78, 12.38], [1.92, 9.5, 12.38], [1.92, 8.14, 14.3], [0.0, 9.5, 14.3], [0.0, 6.78, 14.3], [0.0, 5.43, 16.22], [1.92, 6.78, 16.22], [1.92, 9.5, 16.22], [1.92, 8.14, 18.14], [0.0, 9.5, 18.14], [0.0, 6.78, 18.14], [7.67, 5.47, 20.04], [1.92, 6.8, 20.08], [1.92, 9.49, 20.1], [1.92, 8.14, 22.12], [7.67, 9.5, 22.03], [0.0, 6.8, 21.99], [0.01, 5.39, 23.82], [1.92, 6.67, 23.95], [1.92, 9.68, 23.95], [5.76, 2.71, 6.79], [3.84, 4.0, 6.61], [3.84, 1.43, 6.61], [3.84, 10.85, 8.46], [5.76, 1.35, 8.57], [5.76, 4.08, 8.57], [5.76, 2.71, 10.49], [3.84, 4.07, 10.45], [3.84, 1.35, 10.45], [3.84, 0.0, 12.38], [5.76, 1.36, 12.38], [5.76, 4.07, 12.38], [5.76, 2.71, 14.3], [3.84, 4.07, 14.3], [3.84, 1.36, 14.3], [3.84, 0.0, 16.22], [5.76, 1.36, 16.22], [5.76, 4.07, 16.22], [5.76, 2.71, 18.14], [3.84, 4.07, 18.14], [3.84, 1.36, 18.14], [3.84, 10.81, 20.05], [5.76, 1.34, 20.07], [5.76, 4.08, 20.04], [5.75, 2.72, 21.91], [3.85, 4.06, 21.92], [3.83, 1.36, 22.0], [3.81, 0.04, 23.86], [5.75, 1.4, 24.0], [5.76, 3.97, 23.9], [5.76, 8.14, 6.79], [3.84, 9.43, 6.61], [3.84, 6.85, 6.61], [3.84, 5.43, 8.46], [5.76, 6.78, 8.57], [5.76, 9.5, 8.57], [5.76, 8.14, 10.49], [3.84, 9.5, 10.45], [3.84, 6.78, 10.45], [3.84, 5.43, 12.38], [5.76, 6.78, 12.38], [5.76, 9.5, 12.38], [5.76, 8.14, 14.3], [3.84, 9.5, 14.3], [3.84, 6.78, 14.3], [3.84, 5.43, 16.22], [5.76, 6.78, 16.22], [5.76, 9.5, 16.22], [5.76, 8.14, 18.14], [3.84, 9.5, 18.14], [3.84, 6.78, 18.14], [3.84, 5.47, 20.04], [5.76, 6.8, 20.09], [5.76, 9.48, 20.1], [5.75, 8.13, 22.13], [3.84, 9.5, 22.03], [3.83, 6.8, 21.98], [3.82, 5.39, 23.82], [5.76, 6.62, 23.92], [5.76, 9.65, 24.0], [0.16, 3.88, 43.79], [3.69, 3.89, 43.79], [5.77, 2.65, 43.49], [1.92, 2.79, 43.55], [3.46, 1.31, 43.39], [0.39, 1.31, 43.39], [3.84, 5.31, 41.83], [0.0, 5.31, 41.83], [3.76, 0.07, 41.84], [0.09, 0.07, 41.84], [5.76, 3.86, 41.8], [1.92, 6.45, 41.73], [1.92, 10.01, 41.76], [5.76, 0.74, 42.09], [1.92, 3.61, 41.76], [5.76, 6.73, 41.93], [3.6, 1.34, 40.28], [4.21, 9.39, 40.56], [7.31, 9.39, 40.57], [0.25, 1.34, 40.28], [1.92, 7.99, 40.23], [5.76, 2.73, 39.95], [1.92, 2.67, 40.03], [5.76, 7.98, 40.27], [0.29, 3.98, 39.79], [7.39, 6.75, 39.79], [4.13, 6.75, 39.79], [3.56, 3.98, 39.78], [0.01, 10.78, 38.31], [3.84, 10.77, 38.31], [0.01, 5.35, 38.31], [3.84, 5.35, 38.31], [1.92, 9.45, 38.31], [5.76, 1.25, 38.31], [5.76, 4.39, 38.3], [1.93, 6.3, 38.31], [5.76, 9.02, 38.31], [1.92, 1.68, 38.31], [7.36, 6.71, 36.78], [0.33, 3.99, 36.78], [3.53, 3.99, 36.79], [4.16, 6.71, 36.78], [5.76, 2.64, 36.51], [1.92, 8.06, 36.51], [5.76, 8.06, 36.51], [1.92, 2.64, 36.51], [4.16, 9.41, 36.24], [3.52, 1.28, 36.24], [0.32, 1.28, 36.23], [7.36, 9.41, 36.23], [3.84, 5.35, 34.71], [0.0, 5.35, 34.71], [3.84, 10.78, 34.71], [0.01, 10.78, 34.71], [5.76, 4.02, 34.71], [1.92, 6.68, 34.71], [1.92, 9.82, 34.71], [5.76, 0.88, 34.71], [1.92, 3.59, 34.71], [5.76, 7.1, 34.71], [3.52, 1.28, 33.19], [4.16, 9.42, 33.19], [7.36, 9.41, 33.19], [0.32, 1.28, 33.19], [1.92, 8.06, 32.92], [5.76, 2.63, 32.92], [1.92, 2.63, 32.92], [5.76, 8.06, 32.92], [0.32, 3.99, 32.64], [7.36, 6.71, 32.64], [4.16, 6.71, 32.64], [3.53, 3.99, 32.64], [0.04, 10.77, 31.19], [3.9, 10.67, 31.14], [0.02, 5.38, 31.15], [3.82, 5.38, 31.15], [1.93, 9.44, 31.1], [5.77, 1.18, 31.23], [5.76, 4.41, 31.15], [1.92, 6.25, 31.22], [5.75, 8.96, 31.03], [1.89, 1.64, 31.16], [7.41, 6.76, 29.66], [0.32, 3.98, 29.68], [3.52, 3.98, 29.68], [4.1, 6.76, 29.65], [5.75, 2.66, 29.48], [1.9, 8.04, 29.11], [5.76, 7.94, 29.13], [1.92, 2.63, 29.42], [4.19, 9.36, 28.82], [3.63, 1.32, 29.22], [0.21, 1.31, 29.21], [7.33, 9.32, 28.76], [3.84, 5.25, 27.7], [7.67, 5.24, 27.71], [3.78, 0.11, 27.62], [0.05, 0.1, 27.61], [5.75, 3.84, 27.72], [1.91, 6.41, 27.72], [1.92, 10.08, 27.67], [5.75, 0.79, 27.43], [1.92, 3.41, 27.63], [5.75, 6.64, 27.53], [3.49, 1.26, 25.98], [0.34, 1.27, 25.98], [5.77, 2.74, 25.83], [1.92, 2.81, 25.71], [0.15, 4.0, 25.72], [3.68, 4.01, 25.72]], "relaxed_positions_A": [[1.92, 2.71, 6.79], [0.0, 4.0, 6.61], [0.0, 1.43, 6.61], [0.0, 10.85, 8.46], [1.92, 1.35, 8.57], [1.92, 4.08, 8.57], [1.92, 2.71, 10.49], [0.0, 4.07, 10.45], [0.0, 1.35, 10.45], [0.0, 0.0, 12.38], [1.92, 1.36, 12.38], [1.92, 4.07, 12.38], [1.92, 2.71, 14.3], [0.0, 4.07, 14.3], [0.0, 1.36, 14.3], [0.0, 0.0, 16.22], [1.92, 1.36, 16.22], [1.92, 4.07, 16.22], [1.92, 2.71, 18.14], [0.0, 4.07, 18.14], [0.0, 1.36, 18.14], [7.67, 10.81, 20.06], [1.92, 1.34, 20.03], [1.92, 4.09, 20.02], [1.92, 2.73, 21.86], [7.65, 4.05, 21.9], [7.68, 1.35, 21.98], [0.02, 0.02, 23.86], [1.92, 1.57, 23.9], [1.92, 4.02, 23.71], [1.92, 8.14, 6.79], [0.0, 9.43, 6.61], [0.0, 6.85, 6.61], [0.0, 5.43, 8.46], [1.92, 6.78, 8.57], [1.92, 9.5, 8.57], [1.92, 8.14, 10.49], [0.0, 9.5, 10.45], [0.0, 6.78, 10.45], [0.0, 5.43, 12.38], [1.92, 6.78, 12.38], [1.92, 9.5, 12.38], [1.92, 8.14, 14.3], [0.0, 9.5, 14.3], [0.0, 6.78, 14.3], [0.0, 5.43, 16.22], [1.92, 6.78, 16.22], [1.92, 9.5, 16.22], [1.92, 8.14, 18.14], [0.0, 9.5, 18.14], [0.0, 6.78, 18.14], [7.67, 5.46, 20.04], [1.92, 6.8, 20.06], [1.92, 9.49, 20.09], [1.92, 8.13, 22.09], [7.66, 9.5, 22.01], [0.0, 6.79, 21.96], [0.02, 5.37, 23.8], [1.92, 6.67, 23.89], [1.92, 9.67, 23.89], [5.76, 2.71, 6.79], [3.84, 4.0, 6.61], [3.84, 1.43, 6.61], [3.84, 10.85, 8.46], [5.76, 1.35, 8.57], [5.76, 4.08, 8.57], [5.76, 2.71, 10.49], [3.84, 4.07, 10.45], [3.84, 1.35, 10.45], [3.84, 0.0, 12.38], [5.76, 1.36, 12.38], [5.76, 4.07, 12.38], [5.76, 2.71, 14.3], [3.84, 4.07, 14.3], [3.84, 1.36, 14.3], [3.84, 0.0, 16.22], [5.76, 1.36, 16.22], [5.76, 4.07, 16.22], [5.76, 2.71, 18.14], [3.84, 4.07, 18.14], [3.84, 1.36, 18.14], [3.84, 10.81, 20.06], [5.76, 1.34, 20.05], [5.76, 4.07, 20.02], [5.76, 2.71, 21.9], [3.86, 4.05, 21.9], [3.83, 1.35, 21.98], [3.82, 0.02, 23.86], [5.75, 1.37, 23.93], [5.76, 3.96, 23.86], [5.76, 8.14, 6.79], [3.84, 9.43, 6.61], [3.84, 6.85, 6.61], [3.84, 5.43, 8.46], [5.76, 6.78, 8.57], [5.76, 9.5, 8.57], [5.76, 8.14, 10.49], [3.84, 9.5, 10.45], [3.84, 6.78, 10.45], [3.84, 5.43, 12.38], [5.76, 6.78, 12.38], [5.76, 9.5, 12.38], [5.76, 8.14, 14.3], [3.84, 9.5, 14.3], [3.84, 6.78, 14.3], [3.84, 5.43, 16.22], [5.76, 6.78, 16.22], [5.76, 9.5, 16.22], [5.76, 8.14, 18.14], [3.84, 9.5, 18.14], [3.84, 6.78, 18.14], [3.84, 5.46, 20.04], [5.76, 6.8, 20.07], [5.76, 9.48, 20.08], [5.76, 8.13, 22.12], [3.85, 9.5, 22.01], [3.83, 6.79, 21.96], [3.82, 5.37, 23.8], [5.76, 6.61, 23.87], [5.76, 9.63, 23.98], [0.16, 3.89, 43.82], [3.69, 3.89, 43.82], [5.76, 2.65, 43.52], [1.92, 2.79, 43.58], [3.46, 1.32, 43.42], [0.39, 1.32, 43.42], [3.84, 5.31, 41.86], [0.0, 5.31, 41.86], [3.76, 0.07, 41.87], [0.09, 0.07, 41.87], [5.76, 3.86, 41.82], [1.92, 6.45, 41.76], [1.92, 10.02, 41.79], [5.76, 0.74, 42.12], [1.92, 3.62, 41.78], [5.76, 6.74, 41.96], [3.6, 1.35, 40.31], [4.21, 9.4, 40.59], [7.31, 9.4, 40.59], [0.25, 1.34, 40.31], [1.92, 7.99, 40.25], [5.76, 2.73, 39.98], [1.92, 2.67, 40.06], [5.76, 7.98, 40.29], [0.29, 3.99, 39.81], [7.39, 6.75, 39.82], [4.13, 6.75, 39.82], [3.56, 3.99, 39.81], [0.01, 10.78, 38.33], [3.84, 10.78, 38.33], [0.0, 5.36, 38.33], [3.84, 5.36, 38.33], [1.92, 9.45, 38.33], [5.76, 1.25, 38.33], [5.76, 4.4, 38.33], [1.92, 6.31, 38.33], [5.76, 9.02, 38.33], [1.92, 1.68, 38.33], [7.36, 6.72, 36.81], [0.32, 4.0, 36.81], [3.53, 3.99, 36.81], [4.16, 6.71, 36.81], [5.76, 2.64, 36.54], [1.92, 8.07, 36.54], [5.76, 8.07, 36.54], [1.92, 2.64, 36.54], [4.16, 9.42, 36.26], [3.52, 1.29, 36.26], [0.32, 1.29, 36.26], [7.36, 9.42, 36.26], [3.84, 5.35, 34.74], [0.0, 5.35, 34.74], [3.84, 10.78, 34.74], [0.01, 10.78, 34.74], [5.76, 4.03, 34.74], [1.92, 6.68, 34.74], [1.92, 9.83, 34.74], [5.76, 0.88, 34.74], [1.92, 3.6, 34.74], [5.76, 7.11, 34.74], [3.52, 1.29, 33.22], [4.16, 9.42, 33.22], [7.36, 9.42, 33.22], [0.32, 1.29, 33.22], [1.92, 8.07, 32.95], [5.76, 2.64, 32.94], [1.92, 2.64, 32.94], [5.76, 8.07, 32.94], [0.32, 3.99, 32.67], [7.36, 6.72, 32.67], [4.16, 6.72, 32.67], [3.52, 3.99, 32.67], [0.02, 10.76, 31.2], [3.9, 10.68, 31.16], [0.02, 5.39, 31.17], [3.82, 5.39, 31.17], [1.93, 9.44, 31.1], [5.77, 1.17, 31.23], [5.76, 4.44, 31.15], [1.92, 6.25, 31.23], [5.75, 8.97, 31.05], [1.89, 1.66, 31.17], [7.41, 6.77, 29.68], [0.33, 3.99, 29.69], [3.51, 3.99, 29.69], [4.11, 6.77, 29.67], [5.75, 2.69, 29.5], [1.9, 8.07, 29.14], [5.76, 7.96, 29.16], [1.92, 2.65, 29.44], [4.19, 9.37, 28.83], [3.62, 1.35, 29.2], [0.22, 1.35, 29.19], [7.33, 9.34, 28.79], [3.84, 5.26, 27.7], [7.67, 5.26, 27.7], [3.79, 0.12, 27.63], [0.05, 0.11, 27.63], [5.76, 3.86, 27.69], [1.92, 6.43, 27.69], [1.92, 10.12, 27.69], [5.75, 0.76, 27.4], [1.92, 3.41, 27.62], [5.76, 6.69, 27.54], [3.5, 1.24, 25.98], [0.34, 1.24, 25.97], [5.76, 2.7, 25.81], [1.92, 2.79, 25.71], [0.16, 3.98, 25.69], [3.67, 3.98, 25.69]], "largest_force_eV_per_A": 0.021}, "notes_on_the_results": {"warnings": ["In the slab of Gd₂Sn₂O₇, the elements' potentials have shifted from the bulk's by amounts that differ by 0.42 eV, and their mean places its edges.", "Gd₂Sn₂O₇'s bare levels, and so the dipole, are those of its partly filled plane, and may be far from a real surface's. So may the line-up, where the crystals hardly bond."]}, "run_times": ["structure search with the learned potential PET-MAD and D3 (230 atoms): 610 s on 16 vCPUs (AMD EPYC).", "r²SCAN+rVV10 potentials and edges of a bulk crystal in our DFT code (3 atoms): 9 s on 16 vCPUs (Intel Xeon).", "HSE06 band edges of a bulk crystal in our DFT code (3 atoms): 5 s on 16 vCPUs (Intel Xeon).", "r²SCAN+rVV10 potentials and edges of a bulk crystal in our DFT code (22 atoms): 8 s on 16 vCPUs (AMD EPYC).", "HSE06 band edges of a bulk crystal in our DFT code (22 atoms): 67 s on 60 vCPUs (AMD EPYC).", "r²SCAN+rVV10 relaxation of a slab in our DFT code, 2 runs (110 to 230 atoms): 623 to 3,049 s each on 16 vCPUs (AMD EPYC, Intel Xeon).", "r²SCAN+rVV10 single point of a slab in our DFT code, 2 runs (110 to 230 atoms): 178 to 1,526 s each on 16 vCPUs (Intel Xeon).", "r²SCAN+rVV10 relaxation of a slab in our DFT code (120 atoms): 72 s on 16 vCPUs (AMD EPYC).", "r²SCAN+rVV10 single point of a slab in our DFT code (120 atoms): 97 s on 16 vCPUs (AMD EPYC)."]}